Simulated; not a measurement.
{"series": "Paramagnetic Al on a site of a group-IV crystal, at the charge 0, with S = 1/2", "what_changes": "the host or the site, and with them perhaps the atom that holds the spin", "about": "These values are gathered from the members' own records, and the series may have further members that aren't given here. A pair of members is compared in the methods that have both. The methods disagree on it if two put it in opposite orders, each by more than any stated margin, and it's otherwise too close to tell if one is within that margin. Signs are counted likewise. A percentage is null where the mean size is within the margin. Agreement between methods doesn't show that they're right.", "quantities": [{"quantity": "the isotropic hyperfine coupling of ²⁷Al, in MHz", "methods_and_checks": ["These are calculated by DFT in VASP, in HSE06, a dielectric-dependent PBE0, r²SCAN and PBEsol, all at HSE06's static structure, with no spin–orbit coupling. Even in the hybrids, a small isotropic part can be off by tens of per cent or more for that reason, as each record's tests on radicals show. Each cell has one k-point. For the same spin density a coupling goes as 1/S. Against measured couplings, HSE06's median error in size was 7% for nuclei other than transition-metal guests' own, which passed our check, and 39% for those, which missed it: d³ and d⁵ ions were too small, and the d⁷ and d⁸ ions of Co, Ni and Cu too large."], "members": [{"member": "Al_C(0) in diamond", "HSE06": -43.6, "DD-PBE0": -35.1, "PBEsol": -8.97}, {"member": "Al_Si(0) in 4H-SiC", "note": "on the hexagonal site of Si; its one k-point may be rough; its spin is spread widely. In PBEsol this coupling differs between the one k-point and a mesh by 11% of the larger.", "HSE06": -20.4}]}, {"quantity": "the net spin in the space that is nearer to the guest than to any other atom, in electrons", "methods_and_checks": ["These are calculated by DFT in VASP, in HSE06, a dielectric-dependent PBE0, r²SCAN and PBEsol, all at HSE06's static structure, with no spin–orbit coupling. Even in the hybrids, a small isotropic part can be off by tens of per cent or more for that reason, as each record's tests on radicals show. Each cell has one k-point. For the same spin density a coupling goes as 1/S. Against measured couplings, HSE06's median error in size was 7% for nuclei other than transition-metal guests' own, which passed our check, and 39% for those, which missed it: d³ and d⁵ ions were too small, and the d⁷ and d⁸ ions of Co, Ni and Cu too large."], "members": [{"member": "Al_C(0) in diamond", "HSE06": 0.063, "DD-PBE0": 0.06, "r²SCAN": 0.051, "PBEsol": 0.052}, {"member": "Al_Si(0) in 4H-SiC", "note": "on the hexagonal site of Si; its one k-point may be rough; its spin is spread widely", "HSE06": 0.014}]}]}